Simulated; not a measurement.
{"formula": "Cs4TlCl6", "space_group": "R-3", "property": "Bader charges", "method": {"name": "r²SCAN+rVV10, with Bader's analysis of the density", "program": "our DFT code", "known_error": "In our tests on over 100 crystals, our DFT code's and VASP's mean charges of an element differed by 0.01 e in the median, and by about 0.3 e at most, in perchlorates, where our DFT code's match a calculation with all the electrons."}, "notes": ["Sites are numbered by element in the order of the structure's list, and are given only where an element's atoms differ by 0.05 e or more.", "A Bader charge is not an oxidation state: in a salt it's usually smaller, and in an alloy it also counts how the atoms share the space.", "Our own script averages the atoms' charges, and gives any maximum of the density on a bond between two like atoms of a non-metal or metalloid to those atoms.", "The values leave out spin–orbit coupling.", "The remaining notes are on the crystal's structure and ground state.", "The gap of a halide in r²SCAN+rVV10 is typically 25 to 35% too narrow, by our tests."], "caution": "The crystal's structure or ground state is in some doubt; see the notes after the results.", "structure": {"cell": {"a": 13.031, "c": 16.56}, "sites": [["Cs", "6c", 0, 0, 0.2428], ["Cs", "18f", 0.011, 0.3847, 0.7464], ["Tl", "3a", 0, 0, 0], ["Tl", "3b", 0, 0, 0.5], ["Cl", "18f", 0.025, 0.2064, 0.8901], ["Cl", "18f", 0.0309, 0.8532, 0.4084]], "relaxed_in": "r²SCAN+rVV10", "starting_structure": "a guess, made by putting other elements into another crystal's structure, and relaxing or resizing it with learned potentials"}, "values": {"mean_charges_e": {"Cs": 0.86, "Tl": 1.02, "Cl": -0.75}, "charges_of_unlike_sites_e": {"Tl1": 0.67, "Tl2": 1.38, "Cl1": -0.82, "Cl2": -0.67}, "mean_basin_volumes_Å3": {"Cs": 38.3, "Tl": 23.2, "Cl": 35.0}}, "ground_state": {"method": "r²SCAN+rVV10", "program": "our DFT code", "energy_above_hull_meV_per_atom": 23, "magnetic_order": "none"}, "notes_on_the_results": {"notes": ["The basins leave out 5% of the cell, where the density is under 0.001 electrons per bohr³.", "The remaining notes are on the crystal's structure and ground state.", "Learned potentials relaxed some other structures of this formula and put them higher, and DFT didn't calculate them, so one may still be lower."]}, "run_times": {"this_property": ["Our DFT code, r²SCAN+rVV10 single point with Bader charges (22 atoms, 54 k-points): 19 s on 16 vCPUs (Intel Xeon)."]}}